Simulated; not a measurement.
{"formula": "Ba7Sr5W4N16", "space_group": "P2_1", "property": "effective masses", "method": {"name": "r²SCAN without spin–orbit coupling or phonons, as the bare bands' conductivity masses, averaged over each edge's carriers at 300 K", "program": "The DFT code and BoltzTraP2 26.3.1", "known_error": "We have no test on bands as narrow as its holes', whose masses depend strongly on the functional, and whose real carriers often hop as small polarons, while in our tests the electrons' masses of 12 semiconductors were 8% off HSE06's."}, "notes": ["A carrier's mass is the harmonic mean over directions.", "The distance to the next band is the least at one k-point, among the states within 0.1 eV of the edge.", "Coordinates of k are in the reciprocal axes of the conventional cell.", "The remaining notes are on the crystal's structure and ground state.", "The gap in r²SCAN is typically 20 to 30% too narrow, by our tests."], "values": {"electron_mass_mₑ": 1.2, "electron_masses_by_direction_mₑ": {"along a": 0.7, "along b": 0.98, "along c": 17}, "electron_density_of_states_mass_mₑ": 1.7, "effective_density_of_conduction_states_at_300_K_per_cm3": 5.5e+19, "conduction_bottom_at": "zone-boundary point k = (0, 0, 0.5)", "distance_to_the_next_conduction_band_eV": 0.07, "hole_mass_mₑ": 6.8, "hole_masses_by_direction_mₑ": {"at 5° from the normal to the bc plane": 4.0, "at 5° from c": 9.8, "along b": 12}, "hole_density_of_states_mass_mₑ": 6.3, "effective_density_of_valence_states_at_300_K_per_cm3": 3.9e+20, "valence_top_at": "Γ", "distance_to_the_next_valence_band_eV": 0.0}, "structure": {"cell": {"a": 10.042, "b": 10.64, "c": 12.041, "beta": 90.08}, "sites": [["Ba", "2a", 0.0512, 0, 0.3788], ["Ba", "2a", 0.0548, 0.5012, 0.1168], ["Ba", "2a", 0.1226, 0.8024, 0.6438], ["Ba", "2a", 0.3744, 0.7421, 0.3523], ["Ba", "2a", 0.3775, 0.2435, 0.1469], ["Ba", "2a", 0.4382, 0.0446, 0.8839], ["Ba", "2a", 0.4436, 0.5432, 0.6164], ["Sr", "2a", 0.1275, 0.3063, 0.8625], ["Sr", "2a", 0.2167, 0.3944, 0.3947], ["Sr", "2a", 0.2163, 0.8961, 0.1047], ["Sr", "2a", 0.2831, 0.6484, 0.897], ["Sr", "2a", 0.2839, 0.149, 0.6054], ["W", "2a", 0.0426, 0.6759, 0.3811], ["W", "2a", 0.0472, 0.1745, 0.112], ["W", "2a", 0.4497, 0.3679, 0.8842], ["W", "2a", 0.4531, 0.8677, 0.6158], ["N", "2a", 0.0501, 0.5409, 0.8268], ["N", "2a", 0.0564, 0.0471, 0.6845], ["N", "2a", 0.0679, 0.7782, 0.9695], ["N", "2a", 0.0717, 0.2781, 0.5355], ["N", "2a", 0.1211, 0.7777, 0.2727], ["N", "2a", 0.1253, 0.273, 0.223], ["N", "2a", 0.174, 0.6126, 0.4772], ["N", "2a", 0.1785, 0.1152, 0.0145], ["N", "2a", 0.3218, 0.4316, 0.9824], ["N", "2a", 0.3245, 0.9313, 0.5181], ["N", "2a", 0.364, 0.2672, 0.7789], ["N", "2a", 0.3713, 0.7649, 0.7219], ["N", "2a", 0.4302, 0.2661, 0.4658], ["N", "2a", 0.4326, 0.765, 0.0357], ["N", "2a", 0.4482, 0.4955, 0.316], ["N", "2a", 0.4506, 0.9955, 0.1832]], "relaxed_in": "r²SCAN", "starting_structure": "a guess, made by putting other elements into another crystal's structure, and relaxing or resizing it with learned potentials"}, "ground_state": {"method": "r²SCAN", "program": "dft", "energy_above_hull_meV_per_atom": 0, "magnetic_order": "none"}, "run_times": {"this_property": ["r²SCAN single point with band energies, 6 runs (64 atoms, 8 k-points): from 18 s (bands at 1 k-point) to 8.9 min (bands at 320 k-points) on 16 vCPUs, summing to 32 min.", "BoltzTraP2, band interpolation and Boltzmann transport (64 atoms, 22 bands, 248 irreducible k-points): 5 s on 4 vCPUs (AMD EPYC).", "Together these used 8.7 vCPU-hours."]}}